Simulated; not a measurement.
{"formula": "Ni3Rh3Se8", "space_group": "R-3m", "property": "orbital make-up of the electronic states", "method": {"name": "r²SCAN, with Löwdin's projections of the states", "program": "our DFT code", "known_error": "In our tests on 61 crystals, our DFT code and VASP agreed within 0.05 eV on a centre and 1 point on a share nine times in ten, but another choice of orbitals often changes a share by 10 to 60% of itself, and typically moves a centre by 0.1 eV, or by 0.3 for an early metal's d and 0.7 for a metal's p."}, "notes": ["Our DFT code projects the states on free atoms' orbitals, made orthogonal by Löwdin's method, and our own script averages over energy, so counts and shares are approximate.", "A shell's centre is the mean energy of the middle 80% of its filled states, over all its element's atoms, and its marks are the means around their 10% and 90% points. Its count includes its share of the bonds, so a formally empty shell has one too.", "Energies are from the Fermi level, and states are counted down to −12 eV, or −17 for Se 4p. A shell may have gaps between its marks, so its centre is a mean and needn't be a level. Weight in a distant band can pull a mark far out, and the centre too.", "Densities of states are of both spins, and are converged to about 5%, except beside narrow peaks and in dips. Those at the Fermi level are averaged over about 0.1 eV, so beside a steep edge they take in its tail.", "The rest of the states lies in shells that aren't named, such as most elements' outer s, or in no orbital, as between the atoms. Most metals' empty p shells aren't projected on, so their neighbours' counts and shares take in part of that weight.", "These states are calculated without spin–orbit coupling, which would split Se 4p.", "The remaining notes are on the crystal's structure and ground state.", "Without a U, r²SCAN can turn an insulating sulfide or selenide with moments into a metal, as r²SCAN did GaV₄S₈ in our tests, though most such metals had no gap in HSE06 either."], "caution": "The crystal's structure or ground state is in some doubt; see the notes after the results.", "structure": {"cell": {"a": 7.161, "c": 17.447}, "sites": [["Ni", "3a", 0, 0, 0], ["Ni", "6c", 0, 0, 0.3754], ["Rh", "9d", 0.5, 0, 0.5], ["Se", "6c", 0, 0, 0.244], ["Se", "18h", 0.1576, 0.8424, 0.0834]], "relaxed_in": "r²SCAN", "starting_structure": "a guess, made by putting other elements into another crystal's structure, and relaxing or resizing it with learned potentials"}, "values": {"filled_shells": {"Ni 3d": {"electrons_per_atom": 8.7, "centre_eV": -2.09, "lower_mark_eV": -4.2, "upper_mark_eV": -0.8}, "Rh 4d": {"electrons_per_atom": 8.0, "centre_eV": -2.87, "lower_mark_eV": -5.4, "upper_mark_eV": -1.1}, "Se 4p": {"electrons_per_atom": 4.4, "centre_eV": -4.06, "lower_mark_eV": -6.1, "upper_mark_eV": -1.2}}, "states_at_the_fermi_level_per_eV_per_atom": 0.54, "mean_states_per_eV_per_atom_in_ranges_from_the_fermi_level": {"−1.5 to 0 eV": 0.79, "−0.3 to 0 eV": 0.4, "0 to 0.3 eV": 0.55, "0 to 1.5 eV": 0.45}, "shares_at_the_fermi_level_percent": {"Se 4p": 49, "Ni 3d": 30, "Rh 4d": 17, "the rest": 4}, "states_at_the_fermi_level_per_eV_per_atom_of_its_element": {"Ni 3d": 0.75, "Rh 4d": 0.42, "Se 4p": 0.46}}, "ground_state": {"method": "r²SCAN", "program": "our DFT code", "energy_above_hull_meV_per_atom": 0, "magnetic_order": "antiferromagnetic", "kind_of_order_is_decided_in_this_method": false}, "notes_on_the_results": {"notes": ["Within 1.5 eV of the Fermi level the density of states, per eV and atom and averaged over about 0.1 eV, is highest (1.68) at the lower end of that range. Within 1.5 eV of the Fermi level it is lowest (0.29) at +0.90 eV.", "The remaining notes are on the crystal's structure and ground state.", "The magnetic order is undecided, since the lowest states are too close to rank with confidence. Only some starts reach its moments, and DFT often gives such a metal moments that the real one lacks, so this one's may not be real."]}, "run_times": {"this_property": ["Our DFT code, r²SCAN single point with density of states (28 atoms, 6×6×6 k-mesh, 11×11×11 k-mesh for the density of states, spin-polarised): 13 min on 16 vCPUs (Intel Xeon)."]}}